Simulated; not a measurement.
{"film": "amorphous In–Ga–Mg oxide (In:Ga:Mg = 1:1:1)", "defect": "one H in an oxygen vacancy", "series": "Single H atoms in oxygen vacancies in amorphous In–Ga–Mg oxide (In:Ga:Mg = 1:1:1), from site to site", "method": "Plane-wave PAW DFT in our DFT code, at the one k-point (¼, ¼, ¼) and at the film's own fixed lattice. r²SCAN found the structures, with the middle of a smooth cutoff at 330 eV in the searches and then at 540 eV. HSE06, DD-PBE0 and HISS are single points at those structures, at 510 eV. DD-PBE0 has 1/ε∞ = 0.3 of exact exchange, by the film's calculated ε∞, and HISS is a double range-separated hybrid. An even number of electrons was relaxed without spin, and then tested for a lower magnetic state in r²SCAN, but in the hybrids only at saddles with a narrow gap. \"HSE06, relaxed\" is no single point, but has each structure converged again in HSE06. At each charge DFT relaxed starting structures about the site, and for a full shell that stayed there a learned potential proposed more. The lowest form at the site was taken, which needn't be the lowest in the cell. Where hops were searched, it then settled, step by step, into any lower minimum that it reaches with its electrons kept, either over less than 0.2 eV or, if that minimum is no hop away, by a way no higher than its lowest hop. Values are for the settled form unless they say otherwise. Only forms with the H on metal were searched, and a hydroxyl beside trapped electrons may lie lower, as one did by 1.1 eV in r²SCAN in a cell of amorphous SnO₂. Further electrons count as the defect's if a metal within 4.2 Å of the H has a good share of them, so their trap may be a new bond beside it. Some starts at −1 moved metals, an O or the H by 1 to 3 Å to make room for one, and how fast such a form arises is unknown. The learned potential followed up only the first round of those starts, and only where that gave a new or lower form. A hop moves an O or H by over 1.5 Å to another site, or changes what an H is bonded to. It keeps any trapped electrons at every minimum and saddle on its way, and in r²SCAN has a barrier back of at least 0.15 eV. Its barrier is r²SCAN's highest saddle over the start, with no zero-point energy or correction for images. Where it has several, those within 0.1 eV of that one were tested too, and some lower ones, as where its prefactor is large. Its rate adds the waiting time over any of them that lengthens the wait by a quarter or more in some method. An untested one may still be the slowest. A rate is along that one way, and counts no time in any minimum but the start. A hop's end may fall further. A single hop may be undone, so these aren't the activation energies of diffusion. Climbing-image nudged elastic bands (NEBs) ran towards the likeliest neighbouring minima. A saddle was sought at each hump, and any that converged was relaxed down both sides, until saddles, or NEBs with no hump, joined the two ends, or a few rounds had run. The lowest hops found are given, with each sort of end in turn. Rates are from harmonic transition-state theory with quantum modes and no thermal expansion, times Skodje and Truhlar's tunnelling factor for a parabolic barrier. A prefactor is one saddle's rate divided by exp(−barrier/kT), so it includes the zero-point energy, which the barrier leaves out. Every method's rate has r²SCAN's prefactor, in which any other mode within 15 cm⁻¹ of zero counts as 15. The modes are the whole cell's, at the lower cutoff. Structures and charges are r²SCAN's. A metal counts as bonded to O and to H within 2.65 and 2.45 Å for In, 2.35 and 2.2 Å for Ga and 2.65 and 2.45 Å for Mg. A bond to O is broken or made if it passes that by 0.15 Å on both sides. Coordinates are in Å from the O, the vacant site, the H or the middle of two H.", "film's_making": "The film is modelled by 6 cubic and periodic cells of 154 atoms, with no surface and no hydrogen of their own. They're fully oxidised (In at +3, Ga at +3, Mg at +2), so no cation dopes them, and they have no carriers. A learned potential cooled each from a melt, at 30 K/ps from 1,900 to 700 K, at no pressure. Its cations began mixed at random, and cells so small can't show whether they would separate. r²SCAN relaxed the cells to zero pressure, though a cube keeps a shear stress, mostly of 1 to 2 GPa, and aged them: it put a vacancy (neutral, and +2) or a proton at each O, or a hydride beside each metal atom, relaxed, undid that and relaxed again, and kept forms that were over 0.04 eV lower with no O–O or metal–metal bond. A wider search can still find lower ones. A sputtered or ALD film isn't made so, and its structure may differ.", "known_errors": "A random sample of defects was repeated, across some tens of amorphous oxides of In or Sn with various other cations. At the same structures, 55 r²SCAN barriers differed in VASP by 0.04 eV (root mean square; 5% of their mean). Against the RPA at the same structures, 227 barriers differed by 14% of their mean in r²SCAN, 8% in HSE06, 7% in DD-PBE0 and 18% in HISS (root mean squares). On average r²SCAN's were 7% lower, and HISS's 7% higher. The following tests are of the same methods in amorphous In–Ga–Zn oxides, and not in this film. At 34 sites r²SCAN's search was repeated with twice the effort and another seed. Of their 50 lowest barriers, 37 stayed within 0.05 eV. The rest moved by a median of 24%, and three several-fold, mostly as the defect began in another form. At the full cutoff and with opposite finite differences, 12 hops' r²SCAN prefactors moved by 0.08 of a decade (root mean square; 20%), but the harmonic approximation itself wasn't tested. Converged again in cells eight times as large, in r²SCAN at the lower cutoff, 61 barriers moved by 0.10 eV (root mean square; 12% of their mean), and most where the defect rearranges the film widely. Nine more had saddles whose filled level lay over r²SCAN's conduction edge or within 0.3 eV of it, and at least four of those ionised. Even with their electrons kept at the defect, the nine fell by 25% on average (17% in HSE06 at those structures), and two by over 75%.", "lab_check": "Nothing that this method gives for defects in this film has been checked against measurements. Against six measured amorphous oxides with Sn or Mg, HSE06's gaps were on average 31% too narrow, and HISS's and DD-PBE0's 12 and 15% off (root mean squares). What follows is of the same method in oxides of In, Ga and Zn alone. We found no measured barrier or rate that is known to be this defect's, so these values are unchecked. Models of films' anneals and transistors' drift that were built on like calculations have missed their tests against measurements.", "cell": {"atoms": "In22 Ga22 Mg22 O88", "side_Å": 12.36, "film's_density_g/cm³": 5.2}, "site": "cell 3, site 128 (In3Mg), an O that was chosen at random, apart from its cell's others", "charges": [{"charge": "+1", "start": {"vacant_O_site_in_the_perfect_film": {"its_metals_(and_how_many_O_each_has)": "In at 2.09 Å (6 O), Mg at 2.12 Å (5 O), In at 2.19 Å (6 O), In at 2.27 Å (6 O)", "Bader_charge_e": -1.36, "electron's_potential_energy_over_the_mean_at_O_eV": 0.28}, "hydrogen_is": "H on metal", "hydrogen": [{"nearest_O_Å": 2.684, "its_metals": "In at 1.80 Å (4 O), Mg at 2.36 Å (4 O)", "Bader_charge_e": -0.49}]}, "search": "36 relaxations at neighbouring places, 26 NEBs and 30 saddles", "ionising": "It can give electrons to the conduction band, as it becomes a hydroxyl. In r²SCAN the lowest such way found has its top 1.55 eV over the start. That is only an upper bound, and has no rate, since the band lies well over its true edge at this k-point.", "hops": [{"hop": "from H on metal to a hydroxyl", "saddles_on_the_way": 1, "H_moves_Å": [2.28], "film's_change": {"furthest_move": "O by 0.78 Å", "move_over_0.5_Å": "2 O", "bonds_broken": "1 In–O", "bonds_made": "2 In–O"}, "saddle": {"its_unstable_mode_moves_most": "H", "hydrogen": [{"nearest_O_Å": 1.571, "its_metals": "In at 1.78 Å (3 O)", "Bader_charge_e": -0.03}], "atoms_within_3.5_Å_of_the_moving_H_xyz": "H 0.00 0.00 0.00; O -1.22 -0.91 -0.38; In 1.23 1.13 -0.60; Ga -2.40 0.29 -1.11; O -1.38 -0.41 2.46; In -0.44 -2.44 -1.60; O -1.88 2.01 -1.59; O 1.26 1.35 -2.70; O 2.15 -1.23 -2.23; Mg -0.91 1.48 2.89; In -0.46 -2.78 1.91; Mg -2.89 -1.13 1.50; O 0.70 -3.38 -0.14; O 1.27 3.22 -0.29; O 1.53 -2.22 2.18", "imaginary_wavenumber_cm⁻¹": 636}, "end": {"hydrogen_is": "a hydroxyl", "hydrogen": [{"nearest_O_Å": 0.988, "next_O_Å": 2.73, "between_those_O_Å": 3.02, "nearest_O's_metals": "Ga at 1.87 Å (4 O), In at 2.26 Å (6 O)", "Bader_charge_e": 0.52}], "trapped_electrons": {"of_the_highest_filled_level": "In with 3 O has 34% (and gains 1.10 e)"}}, "end_over_the_start_eV": {"r²SCAN": 0.04, "HSE06": -0.1, "DD-PBE0": -0.1, "HISS": -0.05, "HSE06, relaxed": -0.1}, "barrier_eV": {"r²SCAN": 0.78, "HSE06": 0.75, "DD-PBE0": 0.78, "HISS": 0.82, "HSE06, relaxed": 0.75}, "barrier's_range_across_methods": {"eV": 0.07, "percent_of_their_mean": 9}, "zero-point_change_eV": -0.03, "rates": {"100 °C": {"prefactor_THz": 24.0, "log10_of_the_rate_per_second": {"r²SCAN": 2.8, "HSE06": 3.3, "DD-PBE0": 2.9, "HISS": 2.3, "HSE06, relaxed": 3.3}, "range_in_decades": 1.0, "H's_rate_over_D's": 1.7}, "250 °C": {"prefactor_THz": 19.0, "log10_of_the_rate_per_second": {"r²SCAN": 5.7, "HSE06": 6.1, "DD-PBE0": 5.8, "HISS": 5.4, "HSE06, relaxed": 6.1}, "range_in_decades": 0.7, "H's_rate_over_D's": 1.5}, "400 °C": {"prefactor_THz": 17.0, "log10_of_the_rate_per_second": {"r²SCAN": 7.4, "HSE06": 7.6, "DD-PBE0": 7.4, "HISS": 7.1, "HSE06, relaxed": 7.6}, "range_in_decades": 0.5, "H's_rate_over_D's": 1.4}}}, {"hop": "H moves among the metals", "saddles_on_the_way": 1, "H_moves_Å": [2.15], "film's_change": {"furthest_move": "O by 0.93 Å", "move_over_0.5_Å": "2 O and 1 In", "bonds_broken": "1 In–O", "bonds_made": "4 In–O"}, "saddle": {"its_unstable_mode_moves_most": "H", "hydrogen": [{"nearest_O_Å": 2.424, "its_metals": "Mg at 2.13 Å (4 O), In at 2.14 Å (5 O)", "Bader_charge_e": -0.56}], "atoms_within_3.5_Å_of_the_moving_H_xyz": "H 0.00 0.00 0.00; Mg 1.19 -0.12 1.76; In -0.67 -2.00 0.36; O 1.39 -1.81 0.81; O -1.17 0.33 -2.20; In 0.52 1.56 -2.15; O -2.37 0.59 1.19; O -0.28 0.58 2.86; Mg -1.38 2.19 1.50; O 0.32 -2.72 -1.61; In 2.27 -2.05 -1.05; O -2.47 -2.00 -0.78; Ga -1.98 -0.16 2.81; O 2.89 0.93 1.68", "imaginary_wavenumber_cm⁻¹": 384}, "end": {"hydrogen_is": "H on metal", "hydrogen": [{"nearest_O_Å": 2.37, "its_metals": "In at 1.77 Å (5 O), Mg at 2.19 Å (4 O)", "Bader_charge_e": -0.43}]}, "end_over_the_start_eV": {"r²SCAN": 0.93, "HSE06": 0.84, "DD-PBE0": 0.82, "HISS": 0.77}, "barrier_eV": {"r²SCAN": 1.08, "HSE06": 1.07, "DD-PBE0": 1.08, "HISS": 1.09, "HSE06, relaxed": 1.08}, "barrier's_range_across_methods": {"eV": 0.02, "percent_of_their_mean": 2}, "zero-point_change_eV": -0.04, "rates": {"100 °C": {"prefactor_THz": 100.0, "log10_of_the_rate_per_second": {"r²SCAN": -0.6, "HSE06": -0.5, "DD-PBE0": -0.5, "HISS": -0.7, "HSE06, relaxed": -0.6}, "range_in_decades": 0.2, "H's_rate_over_D's": 1.7}, "250 °C": {"prefactor_THz": 79.0, "log10_of_the_rate_per_second": {"r²SCAN": 3.5, "HSE06": 3.5, "DD-PBE0": 3.5, "HISS": 3.4, "HSE06, relaxed": 3.5}, "range_in_decades": 0.2, "H's_rate_over_D's": 1.5}, "400 °C": {"prefactor_THz": 70.0, "log10_of_the_rate_per_second": {"r²SCAN": 5.7, "HSE06": 5.8, "DD-PBE0": 5.8, "HISS": 5.7, "HSE06, relaxed": 5.7}, "range_in_decades": 0.1, "H's_rate_over_D's": 1.4}}, "notes": ["At the end, relaxing in HSE06 led to another structure, with a move of 0.7 Å, so that has no value."]}, {"hop": "from H on metal to a hydroxyl", "saddles_on_the_way": 1, "H_moves_Å": [1.87], "film's_change": {"furthest_move": "In by 0.72 Å", "move_over_0.5_Å": "1 In and 1 O", "bonds_broken": "2 In–O and 1 Mg–O", "bonds_made": "1 Ga–O"}, "saddle": {"its_unstable_mode_moves_most": "H", "hydrogen": [{"nearest_O_Å": 1.374, "next_O_Å": 2.54, "between_those_O_Å": 2.89, "nearest_O's_metals": "Ga at 1.91 Å (5 O), Mg at 2.08 Å (5 O), Mg at 2.23 Å (5 O)", "its_metals": "In at 2.00 Å (4 O), Mg at 2.36 Å (5 O)", "Bader_charge_e": 0.0}], "atoms_within_3.5_Å_of_the_moving_H_xyz": "H 0.00 0.00 0.00; O -0.13 0.96 0.97; In 0.09 -0.43 -1.95; Mg -1.92 -0.02 1.37; O 0.18 1.80 -1.78; Ga -0.40 2.52 -0.10; Mg 1.91 0.81 1.88; Mg 0.71 -2.10 1.81; O 2.23 -0.19 -2.09; O 2.43 -1.14 1.62; O -2.38 -1.92 0.96; O 2.98 1.18 0.34; O -1.70 -1.92 -2.14; In 3.26 -0.74 -0.31; O -0.76 -1.53 2.95", "imaginary_wavenumber_cm⁻¹": 1258}, "end": {"hydrogen_is": "a hydroxyl", "hydrogen": [{"nearest_O_Å": 0.976, "next_O_Å": 2.15, "between_those_O_Å": 2.64, "nearest_O's_metals": "Ga at 2.00 Å (5 O), Mg at 2.08 Å (5 O), Mg at 2.36 Å (5 O)", "Bader_charge_e": 0.54}], "trapped_electrons": {"of_the_highest_filled_level": "In with 4 O has 22% (and gains 0.81 e), In with 5 O has 11% (and gains 0.30 e)", "closest_of_those_metals": "In–In at 3.04 Å, against 3.38 in the perfect film"}}, "end_over_the_start_eV": {"r²SCAN": 0.63, "HSE06": 0.42, "DD-PBE0": 0.44, "HISS": 0.55, "HSE06, relaxed": 0.42}, "barrier_eV": {"r²SCAN": 1.28, "HSE06": 1.33, "DD-PBE0": 1.42, "HISS": 1.6, "HSE06, relaxed": 1.32}, "barrier's_range_across_methods": {"eV": 0.33, "percent_of_their_mean": 23}, "zero-point_change_eV": -0.07, "rates": {"100 °C": {"prefactor_THz": 2400.0, "log10_of_the_rate_per_second": {"r²SCAN": -1.9, "HSE06": -2.6, "DD-PBE0": -3.8, "HISS": -6.3, "HSE06, relaxed": -2.5}, "range_in_decades": 4.4, "H's_rate_over_D's": 3.4}, "250 °C": {"prefactor_THz": 870.0, "log10_of_the_rate_per_second": {"r²SCAN": 2.6, "HSE06": 2.1, "DD-PBE0": 1.2, "HISS": -0.5, "HSE06, relaxed": 2.2}, "range_in_decades": 3.1, "H's_rate_over_D's": 2.0}, "400 °C": {"prefactor_THz": 600.0, "log10_of_the_rate_per_second": {"r²SCAN": 5.2, "HSE06": 4.8, "DD-PBE0": 4.1, "HISS": 2.8, "HSE06, relaxed": 4.9}, "range_in_decades": 2.4, "H's_rate_over_D's": 1.7}}}]}], "note_on_the_runs": "A run of rough relaxations has up to four, with the time of all and the steps of the longest.", "run_times": ["rough r²SCAN relaxations of a search, in our DFT code, 9 runs (154 atoms): 449 to 1,201 s each on 4 vCPUs (AMD EPYC, AMD EPYC 9755, Intel Xeon).", "rough r²SCAN bands, with their saddles and descents, in our DFT code, 26 runs (154 atoms): 257 to 9,816 s each on 4 vCPUs (AMD EPYC, AMD EPYC 9755, Intel Xeon).", "r²SCAN saddle search and single point, in our DFT code, 4 runs (154 atoms): 190 to 302 s each on 8 vCPUs (AMD EPYC, Intel Xeon).", "single points in HSE06, DD-PBE0, HISS, with the search for lower states, in our DFT code, 6 runs (154 atoms): 39 to 56 s each on one H100.", "HSE06 saddle search and single point, in our DFT code, 3 runs (154 atoms): 27 to 31 s each on one H100.", "r²SCAN relaxation and single point, in our DFT code, 3 runs (154 atoms): 211 to 314 s each on 8 vCPUs (AMD EPYC, Intel Xeon).", "HSE06 relaxation and single point, in our DFT code, 3 runs (154 atoms): 22 to 27 s each on one H100.", "the whole cell's rough r²SCAN force constants, by finite differences, in our DFT code, 4 runs (154 atoms): 170 to 189 s each on one H100."]}